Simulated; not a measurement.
{"formula": "Fr4Br3Cl", "space_group": "Pm-3m", "property": "effective masses", "method": {"name": "r²SCAN+rVV10 without spin–orbit coupling or phonons, as the bare bands' conductivity masses, averaged over each edge's carriers at 300 K", "program": "The DFT code and BoltzTraP2 26.3.1", "known_error": "In our tests against HSE06 with spin–orbit coupling, r²SCAN's mean masses were 8% off for the electrons of 12 semiconductors and 13% off for the holes of nine, which were mostly too light."}, "notes": ["The distance to the next band is the least at one k-point, among the states within 0.1 eV of the edge.", "Spin–orbit coupling on its heavy atoms can change the masses markedly.", "Spin–orbit coupling splits a degenerate valence top, and in our tests on nine cubic crystals made the holes' density-of-states mass 1.8 times lighter.", "The remaining notes are on the crystal's structure and ground state.", "Nearly all the compounds of Fr from which the hull is built are copies of like elements' compounds, so a missing competing phase is likelier than usual.", "The gap of a halide in r²SCAN+rVV10 is typically 25 to 35% too narrow, by our tests.", "With spin–orbit coupling a gap in r²SCAN+rVV10 is usually too narrow, so it needn't be nearer the real one than the gap without."], "structure": {"cell": {"a": 7.303}, "sites": [["Fr", "1a", 0, 0, 0], ["Fr", "3c", 0, 0.5, 0.5], ["Br", "3d", 0.5, 0, 0], ["Cl", "1b", 0.5, 0.5, 0.5]], "relaxed_in": "r²SCAN+rVV10", "starting_structure": "a guess, made by putting other elements into another crystal's structure, with its cell estimated from like compounds, by learned potentials and a fit to DFT's volumes"}, "values": {"electron_mass_mₑ": 0.35, "electron_density_of_states_mass_mₑ": 0.34, "effective_density_of_conduction_states_at_300_K_per_cm3": 5e+18, "conduction_bottom_at": "Γ", "distance_to_the_next_conduction_band_eV": 0.87, "hole_mass_mₑ": 2.0, "hole_density_of_states_mass_mₑ": 11, "effective_density_of_valence_states_at_300_K_per_cm3": 9.6e+20, "valence_top_at": "Γ", "distance_to_the_next_valence_band_eV": 0.0}, "ground_state": {"method": "r²SCAN+rVV10", "program": "dft", "energy_above_hull_meV_per_atom": 59, "magnetic_order": "none"}, "notes_on_the_results": {"notes": ["Three bands meet at the valence top, to within 5 meV."]}, "run_times": {"this_property": ["r²SCAN+rVV10 single point with band energies, 2 runs (8 atoms, 32 k-points): 15 s (bands at 14 k-points) and 17 s (bands at 24 k-points) on 4 vCPUs (AMD EPYC).", "r²SCAN+rVV10 single point with band energies, 4 runs (8 atoms, 32 k-points): from 10 s (bands at 68 k-points) to 56 s (bands at 320 k-points) on 16 vCPUs, summing to 2.0 min.", "BoltzTraP2, band interpolation and Boltzmann transport (8 atoms, 13 bands, 261 irreducible k-points): 8 s on 4 vCPUs (AMD EPYC).", "Together these used 35 vCPU-minutes."]}}